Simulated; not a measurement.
{"series": "Wet etching by HF₂⁻, with 3 further water molecules: Si–CH₃, with OH or F on the centre", "what_changes": "the number of F groups on the centre", "about": "These values are gathered from the members' own records, and the series may have further members that aren't given here. A pair of members is compared in the methods that have both. The methods disagree on it if two put it in opposite orders, each by more than any stated margin, and it's otherwise too close to tell if one is within that margin. Signs are counted likewise. A percentage is null where the mean size is within the margin. Agreement between methods doesn't show that they're right.", "quantities": [{"quantity": "the free-energy barrier at 25 °C, in kJ/mol, as the largest rise from the separate reactants, their complex or an intermediate", "methods_and_checks": ["Each cluster is a free molecule, whose name gives the bond that breaks after a dash, or as atoms 1 and 2 of its SMILES, and one step's rate isn't a film's etch rate. The functionals' values are def2-TZVPD single points by PySCF 2.15.1, in SMD water unless another continuum is named, on B3LYP-D4's structures, which a learned potential proposed, and with B3LYP-D4's vibrations. Any CCSD(T) is Psi4 1.11's DLPNO, with MP2's correction to the basis limit and ωB97M-V's solvation. The separate reactants are the cluster alone, and the etchant with its waters, each at 1 mol/L but for water, which is pure. Every method's barrier is along the path whose top is the lowest found by ωB97M-V, though it may start from a minimum beside that path, and every method's highest free energy is on that same path, which needn't be the lowest by the other methods. These calculations missed their check against measurements. ωB97M-V's barriers are 13 kJ/mol (17%) off on average for molecules in water, and order 49 of 53 clearly different pairs rightly, but its differences are about as far off as the measured ones are large. Against films' etch rates it's 27 kJ/mol (30%) off for Si, Ge and their compounds, and 44 (54%) too low for metals' oxides. It orders only 24 of 35 clear pairs of films rightly, and wrongly makes nitride faster than silica in dilute HF, and Ge slower than Si in H₂O₂."], "members": [{"member": "Si(OH)₃–CH₃", "note": "Associative.", "ωB97M-V": 158.6, "PBE0-D3(BJ)": 163.0, "r²SCAN-D4": 145.6, "LC-ωPBE-D3(BJ)": 168.3, "CCSD(T)": 168.1, "ωB97M-V in C-PCM": 162.3}, {"member": "Si(OH)₂F–CH₃", "note": "Direct.", "ωB97M-V": 152.5, "PBE0-D3(BJ)": 152.7, "r²SCAN-D4": 133.0, "LC-ωPBE-D3(BJ)": 159.9, "CCSD(T)": 161.7, "ωB97M-V in C-PCM": 153.5}, {"member": "Si(OH)F₂–CH₃", "note": "Associative. Its record lists a doubt.", "ωB97M-V": 131.9, "PBE0-D3(BJ)": 134.7, "r²SCAN-D4": 114.4, "LC-ωPBE-D3(BJ)": 142.5, "CCSD(T)": 141.1, "ωB97M-V in C-PCM": 129.9}, {"member": "SiF₃–CH₃", "note": "Associative.", "ωB97M-V": 116.9, "PBE0-D3(BJ)": 123.1, "r²SCAN-D4": 99.0, "LC-ωPBE-D3(BJ)": 127.3, "CCSD(T)": 132.7, "ωB97M-V in C-PCM": 117.6}], "agreement": {"margin": 4.0, "all methods": {"on_each_member's_sign": {"agree": 4, "disagree": 0}, "on_each_pair's_order": {"agree": 6, "disagree": 0}}, "PBE0-D3(BJ) against ωB97M-V": {"on_each_member's_sign": {"agree": 4, "disagree": 0}, "on_each_pair's_order": {"agree": 6, "disagree": 0}, "mean_difference": 3.4, "mean_absolute_difference_as_percent_of_the_mean_size": 2.4, "mean_absolute_difference_in_changes_between_members_as_percent_of_their_mean_size": 13.5}, "r²SCAN-D4 against ωB97M-V": {"on_each_member's_sign": {"agree": 4, "disagree": 0}, "on_each_pair's_order": {"agree": 6, "disagree": 0}, "mean_difference": -17.0, "mean_absolute_difference_as_percent_of_the_mean_size": 12.1, "mean_absolute_difference_in_changes_between_members_as_percent_of_their_mean_size": 13.7}, "LC-ωPBE-D3(BJ) against ωB97M-V": {"on_each_member's_sign": {"agree": 4, "disagree": 0}, "on_each_pair's_order": {"agree": 6, "disagree": 0}, "mean_difference": 9.53, "mean_absolute_difference_as_percent_of_the_mean_size": 6.8, "mean_absolute_difference_in_changes_between_members_as_percent_of_their_mean_size": 7.1}, "CCSD(T) against ωB97M-V": {"on_each_member's_sign": {"agree": 4, "disagree": 0}, "on_each_pair's_order": {"agree": 6, "disagree": 0}, "mean_difference": 10.9, "mean_absolute_difference_as_percent_of_the_mean_size": 7.8, "mean_absolute_difference_in_changes_between_members_as_percent_of_their_mean_size": 13.8}, "ωB97M-V in C-PCM against ωB97M-V": {"on_each_member's_sign": {"agree": 4, "disagree": 0}, "on_each_pair's_order": {"agree": 6, "disagree": 0}, "mean_difference": 0.85, "mean_absolute_difference_as_percent_of_the_mean_size": 1.3, "mean_absolute_difference_in_changes_between_members_as_percent_of_their_mean_size": 11.9}}}, {"quantity": "the path's highest free energy above the separate reactants at 25 °C, in kJ/mol", "methods_and_checks": ["Each cluster is a free molecule, whose name gives the bond that breaks after a dash, or as atoms 1 and 2 of its SMILES, and one step's rate isn't a film's etch rate. The functionals' values are def2-TZVPD single points by PySCF 2.15.1, in SMD water unless another continuum is named, on B3LYP-D4's structures, which a learned potential proposed, and with B3LYP-D4's vibrations. Any CCSD(T) is Psi4 1.11's DLPNO, with MP2's correction to the basis limit and ωB97M-V's solvation. The separate reactants are the cluster alone, and the etchant with its waters, each at 1 mol/L but for water, which is pure. Every method's barrier is along the path whose top is the lowest found by ωB97M-V, though it may start from a minimum beside that path, and every method's highest free energy is on that same path, which needn't be the lowest by the other methods. These calculations missed their check against measurements. ωB97M-V's barriers are 13 kJ/mol (17%) off on average for molecules in water, and order 49 of 53 clearly different pairs rightly, but its differences are about as far off as the measured ones are large. Against films' etch rates it's 27 kJ/mol (30%) off for Si, Ge and their compounds, and 44 (54%) too low for metals' oxides. It orders only 24 of 35 clear pairs of films rightly, and wrongly makes nitride faster than silica in dilute HF, and Ge slower than Si in H₂O₂."], "members": [{"member": "Si(OH)₃–CH₃", "ωB97M-V": 158.6, "PBE0-D3(BJ)": 163.0, "r²SCAN-D4": 145.6, "LC-ωPBE-D3(BJ)": 168.3, "CCSD(T)": 168.1, "ωB97M-V in C-PCM": 162.3}, {"member": "Si(OH)₂F–CH₃", "ωB97M-V": 152.5, "PBE0-D3(BJ)": 152.7, "r²SCAN-D4": 133.0, "LC-ωPBE-D3(BJ)": 159.9, "CCSD(T)": 161.7, "ωB97M-V in C-PCM": 153.5}, {"member": "Si(OH)F₂–CH₃", "ωB97M-V": 131.9, "PBE0-D3(BJ)": 134.7, "r²SCAN-D4": 114.4, "LC-ωPBE-D3(BJ)": 142.5, "CCSD(T)": 141.1, "ωB97M-V in C-PCM": 129.9}, {"member": "SiF₃–CH₃", "ωB97M-V": 116.9, "PBE0-D3(BJ)": 123.1, "r²SCAN-D4": 99.0, "LC-ωPBE-D3(BJ)": 127.3, "CCSD(T)": 132.7, "ωB97M-V in C-PCM": 117.6}], "agreement": {"margin": 4.0, "all methods": {"on_each_member's_sign": {"agree": 4, "disagree": 0}, "on_each_pair's_order": {"agree": 6, "disagree": 0}}, "PBE0-D3(BJ) against ωB97M-V": {"on_each_member's_sign": {"agree": 4, "disagree": 0}, "on_each_pair's_order": {"agree": 6, "disagree": 0}, "mean_difference": 3.4, "mean_absolute_difference_as_percent_of_the_mean_size": 2.4, "mean_absolute_difference_in_changes_between_members_as_percent_of_their_mean_size": 13.5}, "r²SCAN-D4 against ωB97M-V": {"on_each_member's_sign": {"agree": 4, "disagree": 0}, "on_each_pair's_order": {"agree": 6, "disagree": 0}, "mean_difference": -17.0, "mean_absolute_difference_as_percent_of_the_mean_size": 12.1, "mean_absolute_difference_in_changes_between_members_as_percent_of_their_mean_size": 13.7}, "LC-ωPBE-D3(BJ) against ωB97M-V": {"on_each_member's_sign": {"agree": 4, "disagree": 0}, "on_each_pair's_order": {"agree": 6, "disagree": 0}, "mean_difference": 9.53, "mean_absolute_difference_as_percent_of_the_mean_size": 6.8, "mean_absolute_difference_in_changes_between_members_as_percent_of_their_mean_size": 7.1}, "CCSD(T) against ωB97M-V": {"on_each_member's_sign": {"agree": 4, "disagree": 0}, "on_each_pair's_order": {"agree": 6, "disagree": 0}, "mean_difference": 10.9, "mean_absolute_difference_as_percent_of_the_mean_size": 7.8, "mean_absolute_difference_in_changes_between_members_as_percent_of_their_mean_size": 13.8}, "ωB97M-V in C-PCM against ωB97M-V": {"on_each_member's_sign": {"agree": 4, "disagree": 0}, "on_each_pair's_order": {"agree": 6, "disagree": 0}, "mean_difference": 0.85, "mean_absolute_difference_as_percent_of_the_mean_size": 1.3, "mean_absolute_difference_in_changes_between_members_as_percent_of_their_mean_size": 11.9}}}]}